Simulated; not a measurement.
{"formula": "SrAlB3O7", "space_group": "Cmme", "property": "elastic stiffness", "method": {"name": "r²SCAN, from the stresses under strains of about 1% with the atoms relaxed, at 0 K", "program": "dft", "known_error": "In our tests of r²SCAN on semiconductors and insulators without moments, the bulk modulus was typically 6% from the measured one (167 crystals), and the shear modulus 4%, mostly too high (57)."}, "notes": ["The constants are the independent ones, in Voigt's notation, with x along a and y in the plane of a and b.", "The first three moduli are a polycrystal's, as Hill's means of Reuss's and Voigt's bounds, and they give the sound speeds and the Debye temperature. The hydrostatic bulk modulus is a single crystal's, in the limit of zero pressure. The minimum conductivity is Cahill's estimate of what vibrations alone would carry in the same solid fully disordered, at high temperature, and isn't the crystal's.", "An elastically stable crystal can still have unstable vibrations.", "The remaining notes are on the crystal's structure and ground state.", "The gap in r²SCAN is typically 20 to 30% too narrow, by our tests."], "structure": {"cell": {"a": 8.089, "b": 11.849, "c": 4.41}, "sites": [["Sr", "4e", 0.25, 0.25, 0], ["Al", "4c", 0, 0, 0], ["B", "4b", 0.25, 0, 0.5], ["B", "8m", 0, 0.1353, 0.4629], ["O", "4g", 0, 0.25, 0.3462], ["O", "8m", 0, 0.1282, 0.7779], ["O", "16o", 0.145, 0.072, 0.304]], "relaxed_in": "r²SCAN", "starting_structure": "a guess, made by putting other elements into another crystal's structure, and relaxing or resizing it with learned potentials"}, "values": {"bulk_modulus_GPa": 198, "shear_modulus_GPa": 136, "young_modulus_GPa": 332, "poisson_ratio": 0.22, "elastically_stable": true, "elastic_constants_GPa": {"C11": 359, "C12": 119, "C13": 77.8, "C22": 465, "C23": 87.6, "C33": 402, "C44": 140, "C55": 107, "C66": 127}, "density_g_per_cm3": 4.07, "hydrostatic_bulk_modulus_GPa": 197, "bulk_modulus_bounds_GPa": [197, 199], "shear_modulus_bounds_GPa": [134, 138], "universal_anisotropy_index": 0.15, "bulk_over_shear_modulus": 1.46, "young_moduli_along_x_y_z_GPa": [321, 415, 376], "linear_compressibilities_along_x_y_z_per_TPa": [1.96, 1.31, 1.83], "longitudinal_sound_speed_km_per_s": 9.65, "transverse_sound_speed_km_per_s": 5.78, "mean_sound_speed_km_per_s": 6.39, "debye_temperature_K": 921, "minimum_lattice_thermal_conductivity_W_per_m_K": 2.8}, "ground_state": {"method": "r²SCAN", "program": "dft", "energy_above_hull_meV_per_atom": 0, "magnetic_order": "none"}, "run_times": {"this_property": ["r²SCAN relaxation in a fixed cell for the elastic constants, 6 runs (24 atoms, 96 k-points, 5 steps): 15 to 19 s each on 16 vCPUs (AMD EPYC), summing to 98 s."]}}